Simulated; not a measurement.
{"material": "Fm-3m ZrO₂(111) on P-3m1 Ac₂O₃(0001)", "family": "junctions of semiconductors and insulators", "design": {"substrate": "Ac2O3", "film": "ZrO2 Fm-3m", "fit": 1}, "method": "One abrupt interface between two stoichiometric slabs in vacuum, at 0 K, with the film strained to the substrate. Indices are on the axes of each space group's standard setting. Each crystal was relaxed beforehand in r²SCAN+rVV10 in VASP. The learned potential PET-MAD ranked its faces and endings, and with D3 chose the arrangement, and but for magnetic metals and some other magnets set the film's thinning and inner displacements and each slab's far face, which DFT holds as they are. r²SCAN+rVV10 in our DFT code (PAW, 480 eV, dipole correction) relaxed up to 6 Å on each side of the interface, and the same atoms of each slab alone, for up to three pairs of endings. The values are those of the pair with the highest work of separation less the cost of its two cuts, which is the potential's less what the bare slabs gain in DFT. Band edges are those of the unstrained bulk crystals in HSE06, plus any spin–orbit shift from r²SCAN in VASP, lined up by the atoms' potentials in each slab's middle, and followed to the interface along any field there.", "check_against_measurements": {"summary": "The valence offsets were compared with published measurements on 103 pairs, whatever face was measured, and the conduction offsets on 40, many of them derived from measured gaps. They were 0.91 and 0.93 eV off (root mean square). Half of the valence offsets were within 0.38 eV, but 19 missed by over 1 eV, and the worst by 3.9 eV. Sorted afterwards, those with a face that is said to be made neutral by a partly filled plane, or with a warning of a field, did no better than predicting no change, and those with a gap of over 6 eV were about 1.2 eV off. The work and the dipole are unchecked. About a fifth of the library was added after this comparison: most of its magnets, ordered alloys and semimetals, every crystal of over 24 atoms, and those with Pr, Nd or a noble gas.", "properties": {"valence offset": {"bar": "missed, with a mean error in a change of 0.92 eV, against a bar of 0.35 and 1.76 for predicting no change", "least_change_taken_as_resolved": "0.95 eV"}, "conduction offset": {"bar": "missed, with a mean error in a change of 0.70 eV, against a bar of 0.35 and 1.42 for predicting no change", "least_change_taken_as_resolved": "0.95 eV"}}}, "known_limit": "Our DFT code often warns that a k-mesh, which is shifted off Γ, lacks the crystal's symmetry. For 107 bulk crystals with that warning, the HSE06 gaps were within 0.1 eV of VASP's. Its effect on the slabs is untested.", "warnings": ["Nothing tests how far the two crystals would react in time, or whether this interface could be grown. Other faces, endings or oxygen contents can give very different values."], "substrate": {"formula": "Ac2O3", "space_group": "P-3m1", "lattice_lengths_A": [4.085, 4.085, 6.266], "face": "(0001)", "cells_in_the_ending": 1, "outer_planes_before_relaxing": "O, Ac at 0.7 Å, O at 2.2 Å", "on_the_relaxed_bare_face": "each element's outermost atom lies at a depth of 0.0 Å for O and 0.6 Å for Ac", "hse06_gap_eV": 4.88, "r2scan_rvv10_gap_without_spin_orbit_coupling_eV": 4.04, "spin_orbit_coupling_included": true, "bare_ionisation_energy_eV": 5.77, "bare_electron_affinity_eV": 0.89}, "film": {"formula": "ZrO2", "space_group": "Fm-3m", "lattice_lengths_A": [5.081, 5.081, 5.081], "face": "(111)", "cells_in_the_ending": 1, "outer_planes_before_relaxing": "O, Zr at 0.7 Å, O at 1.5 Å, O at 2.9 Å", "on_the_relaxed_bare_face": "each element's outermost atom lies at a depth of 0.0 Å for O and 0.8 Å for Zr", "note": "The lattice lengths are the unstrained crystal's, and the bare levels the strained film's.", "hse06_gap_eV": 5.0, "r2scan_rvv10_gap_without_spin_orbit_coupling_eV": 3.89, "spin_orbit_coupling_included": true, "bare_ionisation_energy_eV": 7.98, "bare_electron_affinity_eV": 2.98}, "fit": "4 cells of ZrO₂(111) on 3 of Ac₂O₃(0001), with [1-10] along [1-100], in 43.3 Å² and 129 atoms; the film is strained by −1.5% and −1.5% in the plane and +1.8% along its normal", "values": {"valence_offset_eV": -1.68, "conduction_offset_eV": -1.57, "work_of_separation_J_per_m2": 1.16, "shortest_distance_across_A": 1.98, "interface_dipole_eV": 0.52, "alignment": "staggered (type II), with the lower conduction edge in ZrO₂ and the higher valence edge in Ac₂O₃"}, "standard_errors": {}, "definitions": {"valence_offset_eV": "The film's valence edge less the substrate's.", "conduction_offset_eV": "The film's conduction edge less the substrate's.", "work_of_separation_J_per_m2": "The energy to part the interface into two relaxed slabs, with the film still strained.", "shortest_distance_across_A": "The shortest distance between an atom of the substrate and one of the film.", "interface_dipole_eV": "How far joining raises the film's levels against the substrate's, from where a common vacuum level puts them."}, "search": ["the learned potential PET-MAD, with D3's dispersion, relaxed 32 placings, and has a work of separation of 1.86 J/m² for this one", "Ac₂O₃ ends, before relaxing and in one cell of its face, in O, Ac at 0.7 Å, O at 2.2 Å", "ZrO₂ ends, before relaxing and in one cell of its face, in O, Zr at 0.7 Å, O at 1.5 Å, O at 2.9 Å"], "other_endings": [], "bonding": "shortest distance across 1.98 Å (Zr–O, the film's atom first); contacts within 1.17 times their covalent radii and 0.7 Å of both atoms' shortest: Zr–O 2.3 per nm² at 1.98 Å, O–Ac 6.9 per nm² at 2.88–2.89 Å", "structure": {"cell_A": [[0.0, 7.075, 0.0], [-6.127, -3.538, 0.0], [0.0, 0.0, 51.2]], "symbols": "O Ac O Ac O O Ac O Ac O O Ac O Ac O O Ac O Ac O O Ac O Ac O O Ac O Ac O O Ac O Ac O O Ac O Ac O O Ac O Ac O O Zr O O Zr O O Zr O O Zr O O Zr O O Zr O O Zr O O Zr O O Zr O O Zr O O Zr O O Zr O O Zr O O Zr O O Zr O O Zr O O Zr O O Zr O O Zr O O Zr O O Zr O O Zr O O Zr O O Zr O O Zr O O Zr O O Zr O O Zr O", "substrate_atoms": 45, "positions_from_the_learned_potential_A": [[-4.09, 2.36, 6.56], [-2.05, 1.18, 7.06], [-4.09, 0.0, 8.63], [-4.09, 2.36, 10.06], [-2.04, 1.18, 10.76], [-4.08, 2.36, 12.53], [-2.04, 1.18, 13.23], [-4.08, -0.0, 14.76], [-4.08, 2.36, 16.29], [-2.04, 1.18, 16.98], [-4.08, 2.23, 18.77], [-2.04, 1.18, 19.55], [-4.13, -0.46, 21.04], [-4.12, 2.42, 22.51], [-2.04, 1.18, 22.08], [-0.01, 2.36, 6.56], [-4.09, -2.36, 7.06], [-0.01, 0.0, 8.63], [-0.0, 2.36, 10.06], [-4.08, 4.72, 10.76], [-0.0, 2.36, 12.53], [-4.08, -2.36, 13.23], [0.0, 0.0, 14.76], [-0.0, 2.36, 16.29], [-4.08, -2.36, 16.98], [-0.11, 2.42, 18.77], [-4.09, -2.36, 19.46], [-5.71, 3.71, 21.02], [-6.04, -1.2, 22.52], [-4.07, 4.7, 23.58], [-2.05, -1.18, 6.56], [-0.01, 4.72, 7.06], [-2.05, 3.54, 8.63], [-2.05, -1.18, 10.06], [-6.13, 1.18, 10.76], [-2.04, 5.9, 12.53], [-0.0, 4.72, 13.23], [-2.04, 3.54, 14.76], [-2.04, 5.9, 16.29], [-0.0, 4.72, 16.98], [-1.94, -1.12, 18.76], [-0.0, 4.72, 19.54], [-2.42, 3.81, 21.02], [-2.09, 5.82, 22.51], [-0.0, 4.71, 22.14], [-3.04, 2.93, 44.64], [-4.07, 1.15, 43.82], [-2.02, 1.16, 43.06], [-4.07, 1.16, 41.64], [-2.03, 1.16, 40.87], [-3.05, 2.93, 40.12], [-2.02, 1.16, 38.65], [-3.04, 2.93, 37.89], [-4.07, 1.16, 37.14], [-3.05, 2.93, 35.67], [-4.07, 1.16, 34.91], [-2.02, 1.16, 34.15], [-4.07, 1.16, 32.68], [-2.02, 1.16, 31.92], [-3.05, 2.93, 31.16], [-2.02, 1.16, 29.74], [-3.05, 2.94, 28.99], [-3.92, 1.15, 28.09], [-3.11, 3.06, 26.52], [-4.08, 1.13, 26.03], [-2.02, 1.15, 25.1], [-3.04, -0.61, 44.64], [-4.07, 4.69, 43.82], [-2.02, 4.69, 43.06], [-4.07, 4.69, 41.64], [-2.03, 4.69, 40.87], [-3.05, -0.61, 40.12], [-2.02, 4.69, 38.65], [-3.04, -0.61, 37.89], [-4.07, 4.69, 37.14], [-3.05, -0.61, 35.67], [-4.07, 4.69, 34.91], [-2.02, 4.69, 34.15], [-4.07, 4.69, 32.68], [-2.02, 4.69, 31.92], [-3.05, -0.61, 31.16], [-1.94, 4.69, 29.63], [-3.05, -0.63, 28.99], [-4.07, 4.69, 28.36], [-3.12, -0.75, 26.52], [-4.07, 4.69, 25.59], [-1.74, 4.74, 24.94], [-6.11, 1.16, 44.64], [-1.01, 2.92, 43.82], [-5.09, -0.61, 43.06], [-1.0, 2.93, 41.64], [-5.09, -0.61, 40.87], [-6.11, 1.16, 40.12], [-5.09, -0.61, 38.65], [-6.11, 1.16, 37.89], [-1.0, 2.93, 37.14], [-6.11, 1.16, 35.67], [-1.0, 2.93, 34.91], [-5.09, -0.61, 34.15], [-1.0, 2.93, 32.68], [-5.09, -0.61, 31.92], [-6.11, 1.16, 31.16], [-5.12, -0.54, 29.64], [-6.11, 1.16, 28.99], [-1.07, 2.8, 28.09], [-6.11, 1.15, 26.86], [-1.0, 2.95, 26.03], [-5.27, -0.38, 24.94], [-6.11, -2.38, 44.64], [-1.01, 6.46, 43.82], [-5.09, 2.92, 43.06], [-1.0, 6.46, 41.64], [-5.09, 2.93, 40.87], [-6.11, -2.38, 40.12], [-5.09, 2.93, 38.65], [-6.11, -2.38, 37.89], [-1.0, 6.46, 37.14], [-6.11, -2.38, 35.67], [-1.0, 6.46, 34.91], [-5.09, 2.93, 34.15], [-1.0, 6.46, 32.68], [-5.09, 2.93, 31.92], [-6.11, -2.38, 31.16], [-5.13, 2.86, 29.64], [-6.09, -2.38, 28.99], [-1.07, -0.49, 28.09], [-5.95, -2.38, 26.51], [-0.97, 6.45, 26.03], [-5.18, 2.65, 24.94]], "relaxed_positions_A": [[-4.09, 2.36, 6.56], [-2.05, 1.18, 7.06], [-4.09, 0.0, 8.63], [-4.09, 2.36, 10.06], [-2.04, 1.18, 10.76], [-4.08, 2.36, 12.53], [-2.04, 1.18, 13.23], [-4.08, 0.0, 14.76], [-4.08, 2.36, 16.29], [-2.04, 1.18, 16.98], [-4.08, 2.26, 18.84], [-2.04, 1.18, 19.56], [-4.05, -0.4, 21.1], [-4.11, 2.41, 22.54], [-2.04, 1.18, 22.56], [-0.01, 2.36, 6.56], [-4.09, -2.36, 7.06], [-0.01, 0.0, 8.63], [-0.0, 2.36, 10.06], [-4.08, 4.72, 10.76], [0.0, 2.36, 12.53], [-4.08, -2.36, 13.23], [0.0, 0.0, 14.76], [0.0, 2.36, 16.29], [-4.08, -2.36, 16.98], [-0.09, 2.41, 18.84], [-4.08, -2.36, 19.47], [-5.8, 3.76, 21.1], [-6.06, -1.19, 22.54], [-4.08, 4.71, 23.73], [-2.05, -1.18, 6.56], [-0.01, 4.72, 7.06], [-2.05, 3.54, 8.63], [-2.05, -1.18, 10.06], [-6.13, 1.18, 10.76], [-2.04, 5.9, 12.53], [0.0, 4.72, 13.23], [-2.04, 3.54, 14.76], [-2.04, 5.9, 16.29], [0.0, 4.72, 16.98], [-1.96, -1.13, 18.84], [-0.0, 4.72, 19.54], [-2.4, 3.71, 21.09], [-2.08, 5.84, 22.54], [0.0, 4.71, 22.31], [-3.05, 2.93, 44.87], [-4.07, 1.16, 44.05], [-2.03, 1.16, 43.29], [-4.07, 1.16, 41.87], [-2.03, 1.16, 41.1], [-3.05, 2.93, 40.35], [-2.03, 1.16, 38.88], [-3.05, 2.93, 38.12], [-4.07, 1.16, 37.37], [-3.05, 2.93, 35.89], [-4.07, 1.16, 35.14], [-2.03, 1.16, 34.38], [-4.07, 1.16, 32.91], [-2.03, 1.16, 32.15], [-3.05, 2.93, 31.39], [-2.03, 1.16, 29.99], [-3.06, 2.95, 29.15], [-3.93, 1.17, 28.32], [-3.15, 3.11, 26.83], [-4.09, 1.15, 26.24], [-2.03, 1.16, 25.49], [-3.05, -0.6, 44.87], [-4.07, 4.7, 44.05], [-2.03, 4.7, 43.29], [-4.07, 4.7, 41.87], [-2.03, 4.7, 41.1], [-3.05, -0.6, 40.35], [-2.03, 4.7, 38.88], [-3.05, -0.6, 38.12], [-4.07, 4.7, 37.37], [-3.05, -0.6, 35.89], [-4.07, 4.7, 35.14], [-2.03, 4.7, 34.38], [-4.07, 4.7, 32.91], [-2.03, 4.7, 32.15], [-3.05, -0.6, 31.39], [-1.93, 4.7, 29.89], [-3.06, -0.62, 29.15], [-4.07, 4.7, 28.72], [-3.16, -0.78, 26.83], [-4.07, 4.7, 25.7], [-1.78, 4.75, 25.2], [-6.11, 1.16, 44.87], [-1.01, 2.93, 44.05], [-5.09, -0.61, 43.29], [-1.01, 2.93, 41.87], [-5.1, -0.6, 41.1], [-6.11, 1.16, 40.35], [-5.09, -0.6, 38.88], [-6.11, 1.16, 38.12], [-1.01, 2.93, 37.37], [-6.11, 1.16, 35.89], [-1.01, 2.93, 35.14], [-5.09, -0.6, 34.38], [-1.01, 2.93, 32.91], [-5.09, -0.6, 32.15], [-6.11, 1.16, 31.39], [-5.14, -0.52, 29.89], [-6.11, 1.16, 29.2], [-1.08, 2.81, 28.32], [-6.11, 1.16, 27.1], [-1.01, 2.96, 26.24], [-5.26, -0.4, 25.2], [-6.11, -2.37, 44.87], [-1.01, 6.46, 44.05], [-5.09, 2.93, 43.29], [-1.01, 6.47, 41.87], [-5.1, 2.93, 41.1], [-6.11, -2.37, 40.35], [-5.09, 2.93, 38.88], [-6.11, -2.37, 38.12], [-1.01, 6.47, 37.37], [-6.11, -2.37, 35.89], [-1.01, 6.47, 35.14], [-5.09, 2.93, 34.38], [-1.01, 6.47, 32.91], [-5.09, 2.93, 32.15], [-6.11, -2.37, 31.39], [-5.14, 2.84, 29.89], [-6.1, -2.37, 29.15], [-1.08, -0.48, 28.32], [-5.91, -2.38, 26.83], [-0.98, 6.46, 26.24], [-5.18, 2.69, 25.2]], "largest_force_eV_per_A": 0.035}, "run_times": ["structure search with the learned potential PET-MAD and D3 (129 atoms): 451 s on 16 vCPUs (AMD EPYC).", "r²SCAN+rVV10 potentials and edges of a bulk crystal in our DFT code (5 atoms): 3 s on 16 vCPUs (AMD EPYC).", "HSE06 band edges of a bulk crystal in our DFT code (5 atoms): 62 s on 16 vCPUs (AMD EPYC).", "r²SCAN+rVV10 potentials and edges of a bulk crystal in our DFT code (3 atoms): 3 s on 16 vCPUs (AMD EPYC).", "HSE06 band edges of a bulk crystal in our DFT code (3 atoms): 7 s on 16 vCPUs (Intel Xeon).", "r²SCAN+rVV10 relaxation of a slab in our DFT code, 3 runs (45 to 129 atoms): 589 to 3,914 s each on 16 vCPUs (AMD EPYC, Intel Xeon).", "r²SCAN+rVV10 single point of a slab in our DFT code, 2 runs (45 to 129 atoms): 57 to 889 s each on 16 vCPUs (AMD EPYC, Intel Xeon).", "r²SCAN+rVV10 relaxation of a slab in our DFT code (84 atoms): 96 s on 16 vCPUs (Intel Xeon).", "r²SCAN+rVV10 single point of a slab in our DFT code (84 atoms): 27 s on 16 vCPUs (AMD EPYC)."]}